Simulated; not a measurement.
{"series": "Defects between the sites in zinc-blende GaAs, at the charge 0", "what_changes": "the guest", "about": "These values are gathered from the members' own records, and the series may have further members that aren't given here. A pair of members is compared in the methods that have both. The methods disagree on it if two put it in opposite orders, each by more than any stated margin, and it's otherwise too close to tell if one is within that margin. Signs are counted likewise. A percentage is null where the mean size is within the margin. Agreement between methods doesn't show that they're right.", "quantities": [{"quantity": "the relaxation volume, in Å³", "methods_and_checks": ["Plane-wave PAW DFT, from supercells' stresses, with each method on its own lattice. Against measurements, and as a share of their mean size, HSE06 missed the volumes of 12 dopants in Si, Ge, GaAs and diamond by 20% on average, the pressure shifts of 16 levels in Si, Ge, GaAs and InP by 19%, and the traceless dipoles of 6 defects in Si and diamond by 26%, with every clear sign right. Most of those levels' shifts are largely the band's own. No other host was checked, and so no oxide or nitride."], "members": [{"member": "an interstitial As", "HSE06": 26.4, "DD-r²SCAN": 27.0, "r²SCAN": 27.0}, {"member": "an interstitial C", "HSE06": 14.2, "DD-r²SCAN": 14.3, "r²SCAN": 14.4}, {"member": "an interstitial Ir", "HSE06": 18.1, "DD-r²SCAN": 18.6, "r²SCAN": 18.6}, {"member": "an interstitial Mo", "HSE06": 6.2, "DD-r²SCAN": 7.6, "r²SCAN": 7.9}, {"member": "an interstitial N", "HSE06": 11.0, "DD-r²SCAN": 11.2, "r²SCAN": 11.3}, {"member": "an interstitial Ni", "HSE06": 6.8, "DD-r²SCAN": 7.0, "r²SCAN": 7.4}, {"member": "an interstitial O", "HSE06": 13.5, "DD-r²SCAN": 13.2, "r²SCAN": 13.3}, {"member": "an interstitial Pt", "HSE06": 16.7, "DD-r²SCAN": 17.1, "r²SCAN": 17.5}, {"member": "an interstitial Rh", "HSE06": 9.4, "DD-r²SCAN": 10.0, "r²SCAN": 10.3}, {"member": "an interstitial Ru", "HSE06": 8.7, "DD-r²SCAN": 9.6, "r²SCAN": 9.7}, {"member": "an interstitial Ta", "HSE06": 12.1, "DD-r²SCAN": 13.2, "r²SCAN": 13.7}, {"member": "an interstitial W", "HSE06": 6.3, "DD-r²SCAN": 7.5, "r²SCAN": 7.9}], "agreement": {"margin": 0.7, "all methods": {"on_each_member's_sign": {"agree": 12, "disagree": 0}, "on_each_pair's_order": {"agree": 59, "disagree": 0, "too_close_to_tell": 7}}, "DD-r²SCAN against HSE06": {"on_each_member's_sign": {"agree": 12, "disagree": 0}, "on_each_pair's_order": {"agree": 60, "disagree": 0, "too_close_to_tell": 6}, "mean_difference": 0.575, "mean_absolute_difference_as_percent_of_the_mean_size": 5.0, "mean_absolute_difference_in_changes_between_members_as_percent_of_their_mean_size": 8.9}, "r²SCAN against HSE06": {"on_each_member's_sign": {"agree": 12, "disagree": 0}, "on_each_pair's_order": {"agree": 59, "disagree": 0, "too_close_to_tell": 7}, "mean_difference": 0.8, "mean_absolute_difference_as_percent_of_the_mean_size": 6.7, "mean_absolute_difference_in_changes_between_members_as_percent_of_their_mean_size": 10.5}}}]}